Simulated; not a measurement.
{"property": "local vibrational modes of a defect", "host": "α-Al₂O₃", "formula": "Al2O3", "defect": "C on a site of O", "symbol": "C_O", "charge": "+3", "space_group_of_the_host": "R-3c", "series": ["Local modes of an atom on a site of O in α-Al₂O₃", "Local modes of C_O in α-Al₂O₃, by charge", "Local modes of C_O(+3) across hosts"], "method": "Every value is calculated by DFT, and not measured, in the plane-wave PAW program VASP 6.6.1, and is in the meta-GGA r²SCAN unless it's under another method's name. The cell has 80 sites, on the lattice of r²SCAN in our DFT code, with one mean-value k-point, a cutoff of 500 eV and the PAW files Al, C_GW_new and O_GW_new. Its charge has a uniform background, and its forces no correction for that. Each run began with a rough one in PBEsol, from neutral atoms, whose mismatch in charge can set off a BRMIX warning there. The form and spin that it starts from were the lowest at this charge in HSE06, in a search of many sites, shapes and spins in our DFT code, on an earlier build, in which this charge is stable for some Fermi levels. That leaves out states whose carrier spreads into the host's bands. Such a search misses a lower form in about 4% of cases. r²SCAN relaxed that start, and moved the light atom (C#1) by ±0.02 Å along three axes. The other force constants began as the perfect supercell's in r²SCAN, with guessed springs for new bonds. Those that a local mode needs were then calculated, by further moves along it, until at least 95% of it lay along calculated moves. That analysis is by our own code. To compare methods, the screened hybrid HSE06 and the GGAs PBEsol and RPBE were each set to relax the defect in that cell, and to move it there along the highest of those modes, up to three (only the highest of a degenerate set), allowing for a small change in their shape. All keep that one lattice. Each method's own would change its values. There is no dispersion term, spin–orbit coupling, temperature or zero-point expansion of the lattice.", "lab_check": "For modes of heavier atoms, r²SCAN passed a check against 45 measured lines in semiconductors, with none in an oxide. It found no mode for one. Its harmonic values of the rest were 2.0% off on average and 9% at worst, and its changes between defects in one host were 8% off, with the right sign in 269 of the 270 that were over 3%. HSE06 was about 2% off, and PBEsol and RPBE 3 to 4% too low. Over both H and heavier atoms, 45 isotope shifts were 4.6% off. Most of the measured lines were read in abstracts, reviews and tables, and no mode in a gap of the host's bands was among them.", "known_error": "In 95 defects in oxides, nitrides and other crystals with wide gaps, a cell of about twice this size changed local modes by 0.5% on average and 2.6% at most, but for one that relaxed otherwise. A 2×2×2 k-mesh changed those of about 120 defects by 0.2% on average and 3% at most. Harder PAW files at 950 eV changed 115 defects' modes by 0.5% on average and 7% at most. Moving every atom changed three defects' by at most 0.2%. A mode near a band's edge can count as local in one cell and not in another, and one can be missed if it's weakly localised, above all in a gap, or if it lies mostly on a displaced neighbour. Under 1,000 cm⁻¹ HSE06's values, which come from its forces, are now and then rough. ", "definitions": "A local mode here lies outside the perfect crystal's phonon bands (over 1% above their top, or in a gap and 2.5% clear of them), and has at least 30% of its kinetic energy on the light atoms and their neighbours. The defect's other atoms may have modes of their own, which are given apart, and only where they were calculated and lie over 2% above the bands. The point group is that of the atoms within about 3 Å of the defect, to 0.05 Å. Modes that it makes degenerate are given as one, at their mean, since the cell's shape and its k-points can split them, and can lower the point group too. Wavenumbers are harmonic unless they're called anharmonic, and are for each element's commonest isotope. Whether a mode shows in infrared absorption or Raman scattering isn't calculated. A light atom's force constants and own wavenumbers are with every other atom held, along its three principal axes, and aren't lines of a spectrum. Its quartiles are those of the wavenumbers among which its kinetic energy along that axis is shared once all atoms move. Inside the host's bands these are rough, since they rest mostly on the perfect crystal's force constants, and are no sharp lines. A small v is a vacancy.", "structure_in_r²SCAN": {"shape": "One C lies between the sites, with 2 O at 1.42 to 1.45 Å and 3 Al at 2.16 to 2.27 Å. A 4-fold site of O is empty, 1.23 Å from the C. Of the host's other atoms, these have drawn apart: Al–O from 1.97 to 2.69 Å.", "point_group": "C1", "atoms_Å": {"C#1": "0.000 0.000 0.000", "O#2": "0.924 -0.683 -0.839", "O#3": "-1.019 0.428 -0.937", "Al#4": "-0.501 -0.974 1.860", "Al#5": "-0.451 2.111 0.108", "Al#6": "2.137 0.682 -0.375"}, "largest_force_left_eV/Å": 0.007}, "electrons_in_r²SCAN": {"net_spin_μB": 1, "moments_in_the_atoms'_spheres_μB": {"C#1": 0.43, "O#2": 0.06, "O#3": 0.05}, "least_gap_within_one_spin_at_the_k_point_eV": 3.53, "energies_of_other_net_spins_above_it_unrelaxed_eV": {"3 μB": 6.73}}, "top_of_the_host's_phonon_bands_in_r²SCAN": "877 cm⁻¹, from the force constants of a perfect cell of 190 sites. Those lack the long-range field of the longest longitudinal optical waves, which may lie higher, or in a gap. Without that field a gap among the optical bands can also close, and a mode in it then isn't listed.", "local_modes": [{"r²SCAN_wavenumber_cm⁻¹": 1035, "degeneracy": 1, "lies": "18% above the host's phonon bands", "shares_of_its_kinetic_energy": {"C#1": 0.64, "O#2": 0.24, "O#3": 0.07}, "moves_for_a_longest_of_1": {"C#1": "-0.22 0.31 0.92", "O#2": "0.22 -0.26 -0.40", "O#3": "-0.09 0.01 -0.27", "Al#4": "0.01 0.04 -0.06", "Al#5": "0.01 -0.05 0.02", "Al#6": "0.01 0.05 0.05"}, "changes_of_bonds_with_those_moves": {"C#1–O#2": 1.35, "C#1–O#3": 0.58, "C#1–Al#4": -0.78, "C#1–Al#5": -0.45, "C#1–Al#6": 0.28}, "direction_of_C#1's_move": "23° from the c axis", "isotopes_in_r²SCAN": [{"change": "¹³C in place of ¹²C at C#1", "wavenumber_cm⁻¹": 1010, "shift_cm⁻¹": -25.6}, {"change": "¹⁸O in place of ¹⁶O at O#2", "wavenumber_cm⁻¹": 1022, "shift_cm⁻¹": -13.4}], "by_method_cm⁻¹": {"r²SCAN": 1035, "HSE06": 1092, "PBEsol": 1027, "RPBE": 1009}, "methods'_range_as_%_of_their_mean": 8.0}, {"r²SCAN_wavenumber_cm⁻¹": 924, "degeneracy": 1, "lies": "5% above the host's phonon bands, but so near them that the longest longitudinal optical waves, which the cell lacks, may reach it", "motion": "C#1 moves to and fro between O#2 and O#3, lengthening one distance as it shortens the other: an asymmetric stretch.", "shares_of_its_kinetic_energy": {"C#1": 0.48, "O#3": 0.2, "O#2": 0.06, "Al#5": 0.02}, "moves_for_a_longest_of_1": {"C#1": "0.84 -0.40 0.37", "O#2": "-0.22 0.19 0.06", "O#3": "-0.42 0.08 -0.36", "Al#4": "0.05 0.00 -0.04", "Al#5": "0.07 0.09 0.09", "Al#6": "-0.09 -0.09 0.01"}, "changes_of_bonds_with_those_moves": {"C#1–O#2": -0.79, "C#1–O#3": 1.5, "C#1–Al#4": -0.35, "C#1–Al#5": 0.63, "C#1–Al#6": -0.72}, "direction_of_C#1's_move": "68° from the c axis", "isotopes_in_r²SCAN": [{"change": "¹³C in place of ¹²C at C#1", "wavenumber_cm⁻¹": 908, "shift_cm⁻¹": -16.5}, {"change": "¹⁸O in place of ¹⁶O at O#3", "wavenumber_cm⁻¹": 914, "shift_cm⁻¹": -10.0}], "by_method_cm⁻¹": {"r²SCAN": 924, "HSE06": 987, "PBEsol": 933, "RPBE": 909}, "methods'_range_as_%_of_their_mean": 8.3}], "light_atoms_in_r²SCAN": [{"atom": "C#1", "neighbours_Å": {"O#2": 1.423, "O#3": 1.449, "Al#4": 2.158, "Al#5": 2.161, "Al#6": 2.274}, "principal_axes": [{"axis": "-0.18 0.28 0.94", "force_constant_eV/Å²": 33.7, "own_wavenumber_cm⁻¹": 874, "quartiles_cm⁻¹": [490, 1040, 1040]}, {"axis": "0.86 -0.42 0.29", "force_constant_eV/Å²": 24.4, "own_wavenumber_cm⁻¹": 744, "quartiles_cm⁻¹": [370, 850, 920]}, {"axis": "0.47 0.86 -0.17", "force_constant_eV/Å²": 14.1, "own_wavenumber_cm⁻¹": 565, "quartiles_cm⁻¹": [500, 590, 640]}]}], "bonds_by_method_Å": {"mean from C#1 to O#2 and O#3": {"r²SCAN": 1.436, "HSE06": 1.417, "PBEsol": 1.43, "RPBE": 1.443}}, "host_crystal": {"primitive_cell_Å": ["-4.7596 0.0000 0.0000", "2.3798 -4.1219 0.0000", "-2.3798 1.3740 4.3321"], "supercell_matrices": {"80 sites": [[-2, -2, 0], [-2, 0, 0], [0, 0, -2]]}}, "run_times": ["r²SCAN relaxation, force constants and local modes, in VASP, in the small cell (80 atoms): 1,608 s on 16 vCPUs (AMD EPYC).", "HSE06 relaxation and displacements, in VASP, in the small cell (80 atoms): 1,621 s on 32 vCPUs (AMD EPYC).", "PBEsol relaxation and displacements, in VASP, in the small cell (80 atoms): 547 s on 16 vCPUs (AMD EPYC).", "RPBE relaxation and displacements, in VASP, in the small cell (80 atoms): 285 s on 16 vCPUs (AMD EPYC).", "r²SCAN single point at another spin, in VASP, in the small cell (80 atoms): 159 s on 16 vCPUs (AMD EPYC)."]}